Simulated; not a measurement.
{"property": "local vibrational modes of a defect", "host": "monoclinic ZrO₂", "formula": "ZrO2", "defect": "Cl on a site of O", "symbol": "Cl_O", "charge": "+1", "space_group_of_the_host": "P2_1/c", "series": ["Local modes of an atom on a site of O in monoclinic ZrO₂", "Local modes of Cl_O in monoclinic ZrO₂, by charge", "Local modes of Cl_O(+1) across hosts"], "method": "Every value is calculated by DFT, and not measured, in the plane-wave PAW program VASP 6.6.1, and is in the meta-GGA r²SCAN unless it's under another method's name. The cell has 72 sites, on the lattice of r²SCAN in our DFT code, with one mean-value k-point, a cutoff of 500 eV and the PAW files Cl_GW, O_GW_new and Zr_sv_GW. Its charge has a uniform background, and its forces no correction for that. Each run began with a rough one in PBEsol, from neutral atoms, whose mismatch in charge can set off a BRMIX warning there. The form and spin that it starts from were the lowest at this charge in HSE06, in a search of many sites, shapes and spins in our DFT code, on an earlier build, in which this charge is stable for some Fermi levels. That leaves out states whose carrier spreads into the host's bands. Such a search misses a lower form in about 4% of cases. r²SCAN relaxed that start, and moved the light atom (Cl#1) by ±0.02 Å along three axes. The other force constants began as the perfect supercell's in r²SCAN, with guessed springs for new bonds. Those that a local mode needs were then calculated, by further moves along it, until at least 95% of it lay along calculated moves. That analysis is by our own code. To compare methods, the screened hybrid HSE06 and the GGAs PBEsol and RPBE were each set to relax the defect in that cell, and to move one light atom there along its stiffest axis. All keep that one lattice. Each method's own would change its values. There is no dispersion term, spin–orbit coupling, temperature or zero-point expansion of the lattice.", "lab_check": "For modes of heavier atoms, r²SCAN passed a check against 45 measured lines in semiconductors, with none in an oxide. It found no mode for one. Its harmonic values of the rest were 2.0% off on average and 9% at worst, and its changes between defects in one host were 8% off, with the right sign in 269 of the 270 that were over 3%. HSE06 was about 2% off, and PBEsol and RPBE 3 to 4% too low. Over both H and heavier atoms, 45 isotope shifts were 4.6% off. Most of the measured lines were read in abstracts, reviews and tables, and no mode in a gap of the host's bands was among them.", "known_error": "In 95 defects in oxides, nitrides and other crystals with wide gaps, a cell of about twice this size changed local modes by 0.5% on average and 2.6% at most, but for one that relaxed otherwise. A 2×2×2 k-mesh changed those of about 120 defects by 0.2% on average and 3% at most. Harder PAW files at 950 eV changed 115 defects' modes by 0.5% on average and 7% at most. Moving every atom changed three defects' by at most 0.2%. A mode near a band's edge can count as local in one cell and not in another, and one can be missed if it's weakly localised, above all in a gap, or if it lies mostly on a displaced neighbour. Under 1,000 cm⁻¹ HSE06's values, which come from its forces, are now and then rough. ", "definitions": "A local mode here lies outside the perfect crystal's phonon bands (over 1% above their top, or in a gap and 2.5% clear of them), and has at least 30% of its kinetic energy on the light atoms and their neighbours. The defect's other atoms may have modes of their own, which are given apart, and only where they were calculated and lie over 2% above the bands. The point group is that of the atoms within about 3 Å of the defect, to 0.05 Å. Modes that it makes degenerate are given as one, at their mean, since the cell's shape and its k-points can split them, and can lower the point group too. Wavenumbers are harmonic unless they're called anharmonic, and are for each element's commonest isotope. Whether a mode shows in infrared absorption or Raman scattering isn't calculated. A light atom's force constants and own wavenumbers are with every other atom held, along its three principal axes, and aren't lines of a spectrum. Its quartiles are those of the wavenumbers among which its kinetic energy along that axis is shared once all atoms move. Inside the host's bands these are rough, since they rest mostly on the perfect crystal's force constants, and are no sharp lines. A small v is a vacancy.", "notes": ["In its shape's description a list of an atom's neighbours stops at twelve, so more can lie within its range of lengths."], "structure_in_r²SCAN": {"shape": "One Cl lies 0.71 Å from a 3-fold site of O, with 3 Zr at 2.43 to 2.65 Å and 9 O at 2.64 to 3.02 Å.", "point_group": "C1", "atoms_Å": {"Cl#1": "0.000 0.000 0.000", "Zr#2": "-2.264 -0.854 0.265", "Zr#3": "1.125 2.145 -0.254", "O#4": "-0.975 -2.432 -0.343", "Zr#5": "0.558 -0.337 2.564", "O#6": "2.034 0.882 1.488", "O#7": "0.365 1.462 -2.280", "O#8": "1.617 -1.872 1.308", "O#9": "-1.245 -1.318 2.154", "O#10": "2.595 0.814 -1.158", "O#11": "-2.639 0.710 -1.146", "O#12": "-0.761 2.883 -0.392", "O#13": "2.054 -1.750 -1.346"}, "largest_force_left_eV/Å": 0.006}, "electrons_in_r²SCAN": {"net_spin_μB": 0, "least_gap_within_one_spin_at_the_k_point_eV": 4.32, "energies_of_other_net_spins_above_it_unrelaxed_eV": {"2 μB": 4.34}}, "top_of_the_host's_phonon_bands_in_r²SCAN": "806 cm⁻¹, from the force constants of a perfect cell of 144 sites. Those lack the long-range field of the longest longitudinal optical waves, which may lie higher, or in a gap. Without that field a gap among the optical bands can also close, and a mode in it then isn't listed.", "local_modes": "In r²SCAN none was found about Cl#1, whose motion is shared among the host's own modes, or only weakly localised.", "light_atoms_in_r²SCAN": [{"atom": "Cl#1", "neighbours_Å": {"Zr#2": 2.434, "Zr#3": 2.436, "O#4": 2.642, "Zr#5": 2.645, "O#6": 2.67, "O#7": 2.733, "O#8": 2.798, "O#9": 2.815, "O#10": 2.956, "O#11": 2.963, "O#12": 3.007, "O#13": 3.015}, "principal_axes": [{"axis": "-0.71 -0.69 0.11", "force_constant_eV/Å²": 24.5, "own_wavenumber_cm⁻¹": 436, "quartiles_cm⁻¹": [410, 440, 500]}, {"axis": "-0.58 0.50 -0.65", "force_constant_eV/Å²": 9.83, "own_wavenumber_cm⁻¹": 276, "quartiles_cm⁻¹": [210, 250, 300]}, {"axis": "-0.39 0.53 0.75", "force_constant_eV/Å²": 4.75, "own_wavenumber_cm⁻¹": 192, "quartiles_cm⁻¹": [120, 150, 190]}]}], "own_wavenumber_of_Cl#1_along_its_stiffest_axis": {"by_method_cm⁻¹": {"r²SCAN": 436, "HSE06": 439, "PBEsol": 425, "RPBE": 426}, "methods'_range_as_%_of_their_mean": 3.2}, "bonds_by_method_Å": {"mean from Cl#1 to Zr#2 and Zr#3": {"r²SCAN": 2.435, "HSE06": 2.428, "PBEsol": 2.432, "RPBE": 2.438}}, "host_crystal": {"primitive_cell_Å": ["5.1534 0.0000 -0.0098", "0.0000 5.2249 0.0000", "-0.8617 0.0000 5.2606"], "supercell_matrices": {"72 sites": [[-1, 1, 1], [-1, -1, 1], [1, 0, 2]]}}, "run_times": ["r²SCAN relaxation, force constants and local modes, in VASP, in the small cell (72 atoms): 1,621 s on 16 vCPUs (AMD EPYC).", "HSE06 relaxation and displacements, in VASP, in the small cell (72 atoms): 2,119 s on 32 vCPUs (Intel Xeon).", "PBEsol relaxation and displacements, in VASP, in the small cell (72 atoms): 489 s on 16 vCPUs (Intel Xeon).", "RPBE relaxation and displacements, in VASP, in the small cell (72 atoms): 518 s on 16 vCPUs (AMD EPYC).", "r²SCAN single point at another spin, in VASP, in the small cell (72 atoms): 297 s on 16 vCPUs (Intel Xeon)."]}